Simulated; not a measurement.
{"formula": "YIrC2", "space_group": "Amm2", "property": "orbital make-up of the electronic states", "method": {"name": "r²SCAN, with Löwdin's projections of the states", "program": "our DFT code", "known_error": "In our tests on 61 crystals, our DFT code and VASP agreed within 0.05 eV on a centre and 1 point on a share nine times in ten, but another choice of orbitals often changes a share by 10 to 60% of itself, and typically moves a centre by 0.1 eV, or by 0.3 for an early metal's d and 0.7 for a metal's p."}, "notes": ["Our DFT code projects the states on free atoms' orbitals, made orthogonal by Löwdin's method, and our own script averages over energy, so counts and shares are approximate.", "A shell's centre is the mean energy of the middle 80% of its filled states, over all its element's atoms, and its marks are the means around their 10% and 90% points. Its count includes its share of the bonds, so a formally empty shell has one too.", "Energies are from the Fermi level, and states are counted down to −12 eV, or −17 for Y 4d and C 2p. A shell may have gaps between its marks, so its centre is a mean and needn't be a level. Weight in a distant band can pull a mark far out, and the centre too.", "Densities of states are of both spins, and are converged to about 5%, except beside narrow peaks and in dips. Those at the Fermi level are averaged over about 0.1 eV, so beside a steep edge they take in its tail.", "The rest of the states lies in shells that aren't named, such as most elements' outer s, or in no orbital, as between the atoms. Most metals' empty p shells aren't projected on, so their neighbours' counts and shares take in part of that weight.", "The d shell of Y is wide enough to take in part of the neighbours' states, so its weight in the filled states and at the Fermi level can be too high.", "These states are calculated without spin–orbit coupling, which would split Ir 5d."], "structure": {"cell": {"a": 3.595, "b": 4.611, "c": 6.542}, "sites": [["Y", "2a", 0, 0, 0], ["Ir", "2b", 0.5, 0, 0.375], ["C", "4e", 0.5, 0.1479, 0.682]], "relaxed_in": "r²SCAN", "starting_structure": "a guess, made by putting other elements into another crystal's structure, and relaxing or resizing it with learned potentials"}, "values": {"filled_shells": {"Y 4d": {"electrons_per_atom": 1.9, "centre_eV": -3.83, "lower_mark_eV": -9.9, "upper_mark_eV": -0.8}, "Ir 5d": {"electrons_per_atom": 7.7, "centre_eV": -3.29, "lower_mark_eV": -7.0, "upper_mark_eV": -1.0}, "C 2p": {"electrons_per_atom": 3.2, "centre_eV": -5.62, "lower_mark_eV": -10.6, "upper_mark_eV": -1.6}}, "states_at_the_fermi_level_per_eV_per_atom": 0.23, "mean_states_per_eV_per_atom_in_ranges_from_the_fermi_level": {"−1.5 to 0 eV": 0.41, "−0.3 to 0 eV": 0.2, "0 to 0.3 eV": 0.21, "0 to 1.5 eV": 0.23}, "shares_at_the_fermi_level_percent": {"Ir 5d": 37, "Y 4d": 27, "C 2p": 25, "the rest": 12}, "states_at_the_fermi_level_per_eV_per_atom_of_its_element": {"Y 4d": 0.24, "Ir 5d": 0.33, "C 2p": 0.11}}, "ground_state": {"method": "r²SCAN", "program": "our DFT code", "energy_above_hull_meV_per_atom": 96, "magnetic_order": "none"}, "notes_on_the_results": {"notes": ["Within 1.5 eV of the Fermi level the density of states, per eV and atom and averaged over about 0.1 eV, is highest (0.74) at −0.85 eV. Within 1.5 eV of the Fermi level it is lowest (0.17) at +0.65 eV."]}, "run_times": {"this_property": ["Our DFT code, r²SCAN single point with density of states (4 atoms, 10×10×10 k-mesh, 5,202-point k-mesh for the density of states): 34 s on 4 vCPUs (AMD EPYC)."]}}